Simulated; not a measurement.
{"series": "Adsorption of ethyl compounds, EtX, on hydroxylated anatase TiO₂(001), with 4.7 terminal OH per nm²", "what_changes": "the head group X", "about": "These values are gathered from the members' own records, and the series may have further members that aren't given here. A pair of members is compared in the methods that have both. The methods disagree on it if two put it in opposite orders, each by more than any stated margin, and it's otherwise too close to tell if one is within that margin. Signs are counted likewise. A percentage is null where the mean size is within the margin. Agreement between methods doesn't show that they're right.", "quantities": [{"quantity": "adsorption energy, in eV", "methods_and_checks": ["Plane-wave PAW DFT, with one adsorbate in a periodic slab's cell. A learned potential proposed the poses, r²SCAN+rVV10 relaxed the best, and the other functionals took its lowest structure, which they relaxed again on metals and left as it was elsewhere, so another form may be lower in them. Each value is for the lowest structure found in which the adsorbate stays whole, counted from the clean slab and the free adsorbate, and is negative for binding. A member that reacted in every start, or in effect in its lowest structure, is missing. Reactions weren't searched for and no barrier was calculated, so a member with no remark on a lower product may be only metastable too. Members can also differ in their cell, as each one's coverage shows, and unlike surfaces in their slab's thickness and in how fully they're ended."], "members": [{"member": "C2H6", "note": "0.8 per nm²; no bond to the surface; its class is unchecked against measurements", "r²SCAN+rVV10": -0.27, "rev-vdW-DF2": -0.21, "RPBE-D3": -0.32, "HSE06-D3": -0.31, "ωB97M-V": -0.28}, {"member": "EtNH2", "note": "0.8 per nm²; N bonded to the surface's Ti at 2.25 Å; the search also met a lower product of a reaction, at -1.29 eV in r²SCAN+rVV10; its class is unchecked against measurements", "r²SCAN+rVV10": -1.13, "rev-vdW-DF2": -0.98, "RPBE-D3": -1.02, "HSE06-D3": -1.14, "ωB97M-V": -1.13}, {"member": "EtOH", "note": "0.8 per nm²; O bonded to the surface's Ti at 2.16 Å; its class is unchecked against measurements", "r²SCAN+rVV10": -0.87, "rev-vdW-DF2": -0.69, "RPBE-D3": -0.62, "HSE06-D3": -0.84, "ωB97M-V": -0.88}, {"member": "EtSH", "note": "0.8 per nm²; S bonded to the surface's Ti at 2.73 Å; its class is unchecked against measurements", "r²SCAN+rVV10": -0.68, "rev-vdW-DF2": -0.56, "RPBE-D3": -0.56, "HSE06-D3": -0.75, "ωB97M-V": -0.64}, {"member": "EtCOOH", "note": "0.8 per nm²; O bonded to the surface's Ti at 2.01 Å, hydrogen-bonded; its class is unchecked against measurements", "r²SCAN+rVV10": -0.94, "rev-vdW-DF2": -0.7, "RPBE-D3": -0.57, "HSE06-D3": -0.82, "ωB97M-V": -0.89}, {"member": "EtI", "note": "0.8 per nm²; I partly bonded to the surface's Ti at 3.65 Å; its class is unchecked against measurements", "r²SCAN+rVV10": -0.54, "rev-vdW-DF2": -0.43, "RPBE-D3": -0.48, "HSE06-D3": -0.68, "ωB97M-V": -0.57}], "agreement": {"margin": 0.05, "all methods": {"on_each_member's_sign": {"agree": 6, "disagree": 0}, "on_each_pair's_order": {"agree": 13, "disagree": 0, "too_close_to_tell": 2}}, "rev-vdW-DF2 against r²SCAN+rVV10": {"on_each_member's_sign": {"agree": 6, "disagree": 0}, "on_each_pair's_order": {"agree": 14, "disagree": 0, "too_close_to_tell": 1}, "mean_difference": 0.143, "mean_absolute_difference_as_percent_of_the_mean_size": 19.4, "mean_absolute_difference_in_changes_between_members_as_percent_of_their_mean_size": 20.0}, "RPBE-D3 against r²SCAN+rVV10": {"on_each_member's_sign": {"agree": 6, "disagree": 0}, "on_each_pair's_order": {"agree": 13, "disagree": 0, "too_close_to_tell": 2}, "mean_difference": 0.143, "mean_absolute_difference_as_percent_of_the_mean_size": 21.7, "mean_absolute_difference_in_changes_between_members_as_percent_of_their_mean_size": 47.1}, "HSE06-D3 against r²SCAN+rVV10": {"on_each_member's_sign": {"agree": 6, "disagree": 0}, "on_each_pair's_order": {"agree": 14, "disagree": 0, "too_close_to_tell": 1}, "mean_difference": -0.0183, "mean_absolute_difference_as_percent_of_the_mean_size": 9.3, "mean_absolute_difference_in_changes_between_members_as_percent_of_their_mean_size": 28.6}, "ωB97M-V against r²SCAN+rVV10": {"on_each_member's_sign": {"agree": 6, "disagree": 0}, "on_each_pair's_order": {"agree": 14, "disagree": 0, "too_close_to_tell": 1}, "mean_difference": 0.00667, "mean_absolute_difference_as_percent_of_the_mean_size": 3.2, "mean_absolute_difference_in_changes_between_members_as_percent_of_their_mean_size": 9.8}}}]}